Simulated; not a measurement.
{"film": "amorphous Ga–Zn oxide (Ga:Zn = 1:1)", "defect": "one H in an oxygen vacancy", "series": "Single H atoms in oxygen vacancies in amorphous Ga–Zn oxide (Ga:Zn = 1:1), from site to site", "method": "Plane-wave PAW DFT in our DFT code, at the one k-point (¼, ¼, ¼) and at the film's own fixed lattice. r²SCAN found the structures, with the middle of a smooth cutoff at 330 eV in the searches and then at 540 eV. HSE06, DD-PBE0 and HISS are single points at those structures, at 510 eV. DD-PBE0 has 1/ε∞ = 0.306 of exact exchange, by the film's calculated ε∞, and HISS is a double range-separated hybrid. An even number of electrons was relaxed without spin, and then tested for a lower magnetic state in r²SCAN, but in the hybrids only at saddles with a narrow gap. \"HSE06, relaxed\" is no single point, but has each structure converged again in HSE06. At each charge DFT relaxed starting structures about the site, and for a full shell that stayed there a learned potential proposed more. The lowest form at the site was taken, which needn't be the lowest in the cell. Where hops were searched, it then settled, step by step, into any lower minimum that it reaches with its electrons kept, either over less than 0.2 eV or, if that minimum is no hop away, by a way no higher than its lowest hop. Values are for the settled form unless they say otherwise. Only forms with the H on metal were searched, and a hydroxyl beside trapped electrons may lie lower. Further electrons count as the defect's if a metal within 4.2 Å of the H has a good share of them, so their trap may be a new bond beside it. Some starts at −1 moved metals or an O by 1 to 3 Å to make room for one, and how fast such a form arises is unknown. The learned potential followed up only the first round of those starts, and only where that gave a new or lower form. A hop moves an O or H by over 1.5 Å to another site, or changes what an H is bonded to. It keeps any trapped electrons at every minimum and saddle on its way, and in r²SCAN has a barrier back of at least 0.15 eV. Its barrier is r²SCAN's highest saddle over the start, with no zero-point energy or correction for images. Where it has several, those within 0.1 eV of that one were tested too, and some lower ones, as where its prefactor is large. Its rate adds the waiting time over any of them that lengthens the wait by a quarter or more in some method. An untested one may still be the slowest. A rate is along that one way, and counts no time in any minimum but the start. A hop's end may fall further. A single hop may be undone, so these aren't the activation energies of diffusion. Climbing-image nudged elastic bands (NEBs) ran towards the likeliest neighbouring minima. A saddle was sought at each hump, and any that converged was relaxed down both sides, until saddles, or NEBs with no hump, joined the two ends, or a few rounds had run. The lowest hops found are given, with each sort of end in turn. Rates are from harmonic transition-state theory with quantum modes and no thermal expansion, times Skodje and Truhlar's tunnelling factor for a parabolic barrier. A prefactor is one saddle's rate divided by exp(−barrier/kT), so it includes the zero-point energy, which the barrier leaves out. Every method's rate has r²SCAN's prefactor, in which any other mode within 15 cm⁻¹ of zero counts as 15. The modes are the whole cell's, at the lower cutoff. Structures and charges are r²SCAN's. In, Ga and Zn count as bonded to O within 2.65, 2.35 and 2.5 Å, and to H within 2.45, 2.2 and 2.25. A bond to O is broken or made if it passes that by 0.15 Å on both sides. Coordinates are in Å from the O, the vacant site, the H or the middle of two H.", "film's_making": "The film is modelled by 8 cubic, periodic and stoichiometric cells of 162 atoms, with no surface and no hydrogen of their own. A learned potential cooled each from a melt, at 10 K/ps from 1,900 to 700 K, at no pressure. r²SCAN relaxed the cells to zero pressure, though a cube keeps a shear stress of about 1 GPa, and aged them: it put a vacancy (neutral, and +2) or a proton at each O, or a hydride beside each metal atom, relaxed, undid that and relaxed again, and kept any form that was over 0.04 eV lower with no O–O or metal–metal bond. A wider search can still find lower ones. A sputtered or ALD film isn't made so, and its structure may differ.", "known_errors": "At 34 sites r²SCAN's search was repeated with twice the effort and another seed. Of their 50 lowest barriers, 37 stayed within 0.05 eV. The rest moved by a median of 24%, and three several-fold, mostly as the defect began in another form. At the full cutoff and with opposite finite differences, 12 hops' r²SCAN prefactors moved by 0.08 of a decade (root mean square; 20%), but the harmonic approximation itself wasn't tested. Converged again in cells eight times as large, in r²SCAN at the lower cutoff, 61 barriers moved by 0.10 eV (root mean square; 12% of their mean), and most where the defect rearranges the film widely. Nine more had saddles whose filled level lay over r²SCAN's conduction edge or within 0.3 eV of it, and at least four of those ionised. Even with their electrons kept at the defect, the nine fell by 25% on average (17% in HSE06 at those structures), and two by over 75%. At the same structures, 31 r²SCAN barriers differed in VASP by 0.05 eV (root mean square; 6%). Against the RPA at the same structures, 36 barriers of defects with H were on average 12% lower in r²SCAN, and 7 to 8% in HSE06 and DD-PBE0, while HISS's scattered by 12%. For 24 of bare vacancies, the root mean square difference was 5% in HSE06 and DD-PBE0, 10% in r²SCAN and 14% in HISS.", "lab_check": "We found no measured barrier or rate that is known to be this defect's, so these values are unchecked. Models of films' anneals and transistors' drift that were built on like calculations have missed their tests against measurements.", "cell": {"atoms": "Ga36 Zn36 O90", "side_Å": 12.53, "film's_density_g/cm³": 5.17}, "site": "cell 2, site 115 (Ga2Zn), an O that was chosen at random, apart from its cell's others", "charges": [{"charge": "+1", "start": {"vacant_O_site_in_the_perfect_film": {"its_metals_(and_how_many_O_each_has)": "Ga at 1.86 Å (4 O), Ga at 1.87 Å (4 O), Zn at 1.93 Å (4 O)", "Bader_charge_e": -1.33, "electron's_potential_energy_over_the_mean_at_O_eV": -0.34}, "hydrogen_is": "H on metal", "hydrogen": [{"nearest_O_Å": 2.517, "its_metals": "Zn at 1.61 Å (3 O), Ga at 2.03 Å (4 O)", "Bader_charge_e": -0.47}]}, "search": "36 relaxations at neighbouring places, 23 NEBs and 27 saddles", "hops": [{"hop": "from H on metal to a hydroxyl", "saddles_on_the_way": 2, "H_moves_Å": [2.31], "film's_change": {"furthest_move": "Ga by 0.97 Å", "move_over_0.5_Å": "1 Ga, 2 O and 2 Zn", "bonds_broken": "1 Ga–O and 2 Zn–O", "bonds_made": "1 Ga–O and 3 Zn–O"}, "saddle": {"its_unstable_mode_moves_most": "H", "hydrogen": [{"nearest_O_Å": 1.476, "its_metals": "Zn at 1.75 Å (3 O), Ga at 2.07 Å (3 O)", "Bader_charge_e": 0.01}], "atoms_within_3.5_Å_of_the_moving_H_xyz": "H 0.00 0.00 0.00; O -0.43 -0.03 -1.41; Zn -0.49 -0.98 1.37; Ga 1.64 0.48 1.17; Ga 1.33 0.46 -1.85; O 2.44 0.83 -0.41; O -1.94 -1.75 0.27; Zn -1.34 -1.80 -1.68; Zn -1.75 1.34 -2.02; O -1.34 -0.20 2.97; O 0.27 -2.76 1.74; O 2.06 -1.12 -2.40; O 1.63 2.06 2.17", "imaginary_wavenumber_cm⁻¹": 1166}, "end": {"hydrogen_is": "a hydroxyl", "hydrogen": [{"nearest_O_Å": 0.977, "next_O_Å": 1.99, "between_those_O_Å": 2.71, "nearest_O's_metals": "Ga at 1.94 Å (4 O), Zn at 2.08 Å (4 O), Zn at 2.13 Å (4 O)", "Bader_charge_e": 0.58}], "trapped_electrons": {"of_the_highest_filled_level": "Ga with 3 O has 20% (and gains 0.71 e), Zn with 3 O has 19% (and gains 0.48 e)", "closest_of_those_metals": "Ga–Zn at 2.43 Å, against 3.29 in the perfect film"}}, "end_over_the_start_eV": {"r²SCAN": 0.1, "HSE06": 0.08, "DD-PBE0": 0.13, "HISS": 0.23}, "barrier_eV": {"r²SCAN": 1.14, "HSE06": 1.27, "DD-PBE0": 1.4, "HISS": 1.6, "HSE06, relaxed": 1.27}, "barrier's_range_across_methods": {"eV": 0.46, "percent_of_their_mean": 35}, "repeats": [{"method": "r²SCAN in VASP 6.6.1, with its usual PAW potentials (In_d, Ga_d, Zn, O and H), at 600 eV and at the same k-point and structures. Where a filled level lies within 0.5 eV of the conduction edge, the lower of a singlet and a triplet is taken. A charged cell's PBEsol start warns of BRMIX, as it begins from neutral atoms.", "barrier_eV": 1.04}], "zero-point_change_eV": -0.11, "rates": {"100 °C": {"prefactor_THz": 1000.0, "log10_of_the_rate_per_second": {"r²SCAN": -0.3, "HSE06": -2.1, "DD-PBE0": -3.8, "HISS": -6.6, "HSE06, relaxed": -2.1}, "range_in_decades": 6.3, "H's_rate_over_D's": 2.9}, "250 °C": {"prefactor_THz": 330.0, "log10_of_the_rate_per_second": {"r²SCAN": 3.6, "HSE06": 2.3, "DD-PBE0": 1.1, "HISS": -0.9, "HSE06, relaxed": 2.3}, "range_in_decades": 4.5, "H's_rate_over_D's": 1.9}, "400 °C": {"prefactor_THz": 210.0, "log10_of_the_rate_per_second": {"r²SCAN": 5.8, "HSE06": 4.8, "DD-PBE0": 3.9, "HISS": 2.3, "HSE06, relaxed": 4.8}, "range_in_decades": 3.5, "H's_rate_over_D's": 1.7}}, "notes": ["At the end, relaxing in HSE06 led to another structure, with a move of 1.0 Å, so that has no value."]}, {"hop": "from H on metal to a hydroxyl", "saddles_on_the_way": 2, "H_moves_Å": [2.98], "film's_change": {"furthest_move": "Ga by 1.02 Å", "move_over_0.5_Å": "1 Ga, 2 O and 2 Zn", "bonds_broken": "1 Ga–O and 2 Zn–O", "bonds_made": "1 Ga–O and 4 Zn–O"}, "saddle": {"its_unstable_mode_moves_most": "H", "hydrogen": [{"nearest_O_Å": 1.527, "its_metals": "Zn at 1.87 Å (3 O), Ga at 1.90 Å (3 O)", "Bader_charge_e": 0.01}], "atoms_within_3.5_Å_of_the_moving_H_xyz": "H 0.00 0.00 0.00; O -0.01 -0.63 1.39; Zn -1.19 -0.52 -1.35; Ga 0.96 0.96 -1.33; O 2.29 -0.31 -0.76; O -2.45 -0.02 0.05; Ga -1.86 -0.78 1.61; O -0.35 -2.33 -1.16; Ga 1.54 -2.06 -1.24; O 1.08 2.67 -0.58; Zn -0.56 2.87 0.38; Zn 0.93 -2.33 1.65; Zn 0.85 0.87 2.76; O 0.06 2.54 2.15", "imaginary_wavenumber_cm⁻¹": 1197}, "end": {"hydrogen_is": "a hydroxyl", "hydrogen": [{"nearest_O_Å": 0.969, "next_O_Å": 2.33, "between_those_O_Å": 3.18, "nearest_O's_metals": "Ga at 1.89 Å (4 O), Zn at 1.96 Å (4 O)", "Bader_charge_e": 0.58}], "trapped_electrons": {"of_the_highest_filled_level": "Ga with 3 O has 21% (and gains 0.74 e), Zn with 3 O has 21% (and gains 0.44 e)", "closest_of_those_metals": "Ga–Zn at 2.41 Å, against 3.29 in the perfect film"}}, "end_over_the_start_eV": {"r²SCAN": -0.17, "HSE06": -0.18, "DD-PBE0": -0.13, "HISS": -0.03, "HSE06, relaxed": -0.19}, "barrier_eV": {"r²SCAN": 1.49, "HSE06": 1.61, "DD-PBE0": 1.71, "HISS": 1.86, "HSE06, relaxed": 1.61}, "barrier's_range_across_methods": {"eV": 0.36, "percent_of_their_mean": 22}, "zero-point_change_eV": -0.08, "rates": {"100 °C": {"prefactor_THz": 680.0, "log10_of_the_rate_per_second": {"r²SCAN": -5.4, "HSE06": -6.9, "DD-PBE0": -8.2, "HISS": -10.3, "HSE06, relaxed": -6.9}, "range_in_decades": 4.9, "H's_rate_over_D's": 3.0}, "250 °C": {"prefactor_THz": 250.0, "log10_of_the_rate_per_second": {"r²SCAN": 0.0, "HSE06": -1.1, "DD-PBE0": -2.0, "HISS": -3.5, "HSE06, relaxed": -1.1}, "range_in_decades": 3.5, "H's_rate_over_D's": 2.0}, "400 °C": {"prefactor_THz": 170.0, "log10_of_the_rate_per_second": {"r²SCAN": 3.1, "HSE06": 2.2, "DD-PBE0": 1.5, "HISS": 0.3, "HSE06, relaxed": 2.2}, "range_in_decades": 2.7, "H's_rate_over_D's": 1.7}}}, {"hop": "H moves among the metals", "saddles_on_the_way": 1, "H_moves_Å": [2.36], "film's_change": {"furthest_move": "O by 1.37 Å", "move_over_0.5_Å": "1 O and 2 Zn", "bonds_broken": "2 Zn–O"}, "saddle": {"its_unstable_mode_moves_most": "H", "hydrogen": [{"nearest_O_Å": 2.573, "its_metals": "Zn at 1.63 Å (4 O)", "Bader_charge_e": -0.44}], "atoms_within_3.5_Å_of_the_moving_H_xyz": "H 0.00 0.00 0.00; Zn -0.05 -0.09 1.62; O 2.02 -0.20 1.58; Zn 0.75 2.43 -0.42; Ga 2.48 -0.90 -0.04; O 1.94 -0.94 -1.71; O -2.06 0.62 1.75; O -1.10 2.70 -0.12; O -1.60 -2.04 1.60; Zn -1.03 -3.08 0.13; Ga -3.01 -0.85 1.31; Ga -2.08 2.43 1.41; Ga 0.81 -1.46 -3.08", "imaginary_wavenumber_cm⁻¹": 289}, "end": {"hydrogen_is": "H on metal", "hydrogen": [{"nearest_O_Å": 2.49, "its_metals": "Zn at 1.69 Å (3 O), Zn at 1.71 Å (3 O)", "Bader_charge_e": -0.42}]}, "end_over_the_start_eV": {"r²SCAN": 1.32, "HSE06": 1.37, "DD-PBE0": 1.39, "HISS": 1.48, "HSE06, relaxed": 1.36}, "barrier_eV": {"r²SCAN": 1.6, "HSE06": 1.67, "DD-PBE0": 1.7, "HISS": 1.81, "HSE06, relaxed": 1.67}, "barrier's_range_across_methods": {"eV": 0.21, "percent_of_their_mean": 12}, "zero-point_change_eV": -0.06, "rates": {"100 °C": {"prefactor_THz": 230.0, "log10_of_the_rate_per_second": {"r²SCAN": -7.3, "HSE06": -8.1, "DD-PBE0": -8.6, "HISS": -10.1, "HSE06, relaxed": -8.2}, "range_in_decades": 2.8, "H's_rate_over_D's": 1.4}, "250 °C": {"prefactor_THz": 180.0, "log10_of_the_rate_per_second": {"r²SCAN": -1.2, "HSE06": -1.8, "DD-PBE0": -2.1, "HISS": -3.2, "HSE06, relaxed": -1.8}, "range_in_decades": 2.0, "H's_rate_over_D's": 1.3}, "400 °C": {"prefactor_THz": 170.0, "log10_of_the_rate_per_second": {"r²SCAN": 2.2, "HSE06": 1.7, "DD-PBE0": 1.5, "HISS": 0.7, "HSE06, relaxed": 1.7}, "range_in_decades": 1.5, "H's_rate_over_D's": 1.3}}}]}], "note_on_the_runs": "A run of rough relaxations has up to four, with the time of all and the steps of the longest.", "run_times": ["rough r²SCAN relaxations of a search, in our DFT code, 9 runs (162 atoms): 383 to 907 s each on 4 vCPUs (AMD EPYC, Intel Xeon).", "rough r²SCAN bands, with their saddles and descents, in our DFT code, 23 runs (162 atoms): 566 to 2,881 s each on 4 vCPUs (AMD EPYC, Intel Xeon).", "r²SCAN saddle search and single point, in our DFT code, 3 runs (162 atoms): 156 to 209 s each on 8 vCPUs (AMD EPYC).", "single points in HSE06, DD-PBE0, HISS, with the search for lower states, in our DFT code, 6 runs (162 atoms): 36 to 56 s each on one H100.", "HSE06 saddle search and single point, in our DFT code, 3 runs (162 atoms): 24 to 28 s each on one H100.", "r²SCAN relaxation and single point, in our DFT code, 3 runs (162 atoms): 152 to 175 s each on 8 vCPUs (AMD EPYC).", "HSE06 relaxation and single point, in our DFT code, 3 runs (162 atoms): 24 to 32 s each on one H100.", "the whole cell's rough r²SCAN force constants, by finite differences, in our DFT code, 4 runs (162 atoms): 164 to 215 s each on one H100."]}